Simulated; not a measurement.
{"material": "Pnma SrH₂(100) on P4/n SrBr₂(100)", "family": "junctions of semiconductors and insulators", "design": {"substrate": "SrBr2", "film": "SrH2", "fit": 1}, "method": "One abrupt interface between two stoichiometric slabs in vacuum, at 0 K, with the film strained to the substrate. Indices are on the axes of each space group's standard setting. Each crystal was relaxed beforehand in r²SCAN+rVV10 in VASP. The learned potential PET-MAD ranked its faces and endings, and with D3 chose the arrangement, and but for magnetic metals and some other magnets set the film's thinning and inner displacements and each slab's far face, which DFT holds as they are. r²SCAN+rVV10 in our DFT code (PAW, 480 eV, dipole correction) relaxed up to 6 Å on each side of the interface, and the same atoms of each slab alone, for up to three pairs of endings. The values are those of the pair with the highest work of separation less the cost of its two cuts, which is the potential's less what the bare slabs gain in DFT. Band edges are those of the unstrained bulk crystals in HSE06, plus any spin–orbit shift from r²SCAN in VASP, lined up by the atoms' potentials in each slab's middle, and followed to the interface along any field there.", "check_against_measurements": {"summary": "The valence offsets were compared with published measurements on 103 pairs, whatever face was measured, and the conduction offsets on 40, many of them derived from measured gaps. They were 0.91 and 0.93 eV off (root mean square). Half of the valence offsets were within 0.38 eV, but 19 missed by over 1 eV, and the worst by 3.9 eV. Sorted afterwards, those with a face that is said to be made neutral by a partly filled plane, or with a warning of a field, did no better than predicting no change, and those with a gap of over 6 eV were about 1.2 eV off. The work and the dipole are unchecked. About a fifth of the library was added after this comparison: most of its magnets, ordered alloys and semimetals, every crystal of over 24 atoms, and those with Pr, Nd or a noble gas.", "properties": {"valence offset": {"bar": "missed, with a mean error in a change of 0.92 eV, against a bar of 0.35 and 1.76 for predicting no change", "least_change_taken_as_resolved": "0.95 eV"}, "conduction offset": {"bar": "missed, with a mean error in a change of 0.70 eV, against a bar of 0.35 and 1.42 for predicting no change", "least_change_taken_as_resolved": "0.95 eV"}}}, "warnings": ["Only those faces of SrBr₂ that have small cells were tried, so it may have one of lower energy.", "Nothing tests how far the two crystals would react in time, or whether this interface could be grown. Other faces, endings or oxygen contents can give very different values."], "caution": "Some of these results are doubtful; see the notes after them.", "substrate": {"formula": "SrBr2", "space_group": "P4/n", "lattice_lengths_A": [11.598, 11.598, 7.085], "face": "(100)", "cells_in_the_ending": 1, "outer_planes_before_relaxing": "Br₂, Sr₂ at 0.6 Å, Br₂ at 1.4 Å, SrBr₂ at 2.4 Å", "on_the_relaxed_bare_face": "each element's outermost atom lies at a depth of 0.0 Å for Br and 1.2 Å for Sr", "hse06_gap_eV": 5.51, "r2scan_rvv10_gap_without_spin_orbit_coupling_eV": 5.03, "spin_orbit_coupling_included": true, "bare_ionisation_energy_eV": 7.19, "bare_electron_affinity_eV": 1.68}, "film": {"formula": "SrH2", "space_group": "Pnma", "lattice_lengths_A": [6.319, 3.831, 7.287], "face": "(100)", "cells_in_the_ending": 1, "outer_planes_before_relaxing": "H, H at 0.8 Å, Sr₂ at 1.4 Å, H at 2.1 Å", "on_the_relaxed_bare_face": "each element's outermost atom lies at a depth of 0.0 Å for H and 0.9 Å for Sr", "note": "The lattice lengths are the unstrained crystal's, and the bare levels the strained film's.", "hse06_gap_eV": 4.21, "r2scan_rvv10_gap_without_spin_orbit_coupling_eV": 3.66, "spin_orbit_coupling_included": true, "bare_ionisation_energy_eV": 5.85, "bare_electron_affinity_eV": 1.64}, "fit": "3 cells of SrH₂(100) on 1 of SrBr₂(100), with [001] along [001], in 82.2 Å² and 168 atoms; the film is strained by +0.9% and −2.8% in the plane and +0.6% along its normal", "values": {"valence_offset_eV": 1.99, "conduction_offset_eV": 0.69, "work_of_separation_J_per_m2": 0.74, "shortest_distance_across_A": 2.34, "interface_dipole_eV": 0.65, "alignment": "staggered (type II), with the lower conduction edge in SrBr₂ and the higher valence edge in SrH₂"}, "standard_errors": {}, "definitions": {"valence_offset_eV": "The film's valence edge less the substrate's.", "conduction_offset_eV": "The film's conduction edge less the substrate's.", "work_of_separation_J_per_m2": "The energy to part the interface into two relaxed slabs, with the film still strained.", "shortest_distance_across_A": "The shortest distance between an atom of the substrate and one of the film.", "interface_dipole_eV": "How far joining raises the film's levels against the substrate's, from where a common vacuum level puts them."}, "search": ["the learned potential PET-MAD, with D3's dispersion, relaxed 96 placings of 3 pairs of endings, and has a work of separation of 0.82 J/m² for this one", "SrBr₂ ends, before relaxing and in one cell of its face, in Br₂, Sr₂ at 0.6 Å, Br₂ at 1.4 Å, SrBr₂ at 2.4 Å", "SrH₂ ends, before relaxing and in one cell of its face, in H, H at 0.8 Å, Sr₂ at 1.4 Å, H at 2.1 Å"], "other_endings": ["in the same DFT with SrBr₂ ending in Br, Br at 0.9 Å, Sr₂ at 1.6 Å, Br₂ at 2.3 Å (the cut goes through a plane of Br₂, and leaves it partly filled, with Br), which ranks 0.22 J/m² behind: valence offset +2.00 eV, conduction offset +0.71 eV, dipole +0.20 eV and work of separation 0.48 J/m², with a bare ionisation energy of 7.65 eV for SrBr₂ and H–Sr nearest across (its joined cell's furthest atom, of H, moved 1.36 Å; less sure, for a rearranged joined cell and a rearranged bare slab)", "in the same DFT with SrBr₂ ending in Br, Br at 0.9 Å, Sr₂ at 1.6 Å, Br₂ at 2.3 Å (the cut goes through a plane of Br₂, and leaves it partly filled, with Br), which ranks 0.23 J/m² behind: valence offset +1.81 eV, conduction offset +0.51 eV, dipole +0.11 eV and work of separation 0.47 J/m², with a bare ionisation energy of 7.54 eV for SrBr₂ and H–Sr nearest across (its joined cell's furthest atom, of Br, moved 1.48 Å; less sure, for a rearranged joined cell and a rearranged bare slab)"], "bonding": "shortest distance across 2.34 Å (H–Sr, the film's atom first); contacts within 1.17 times their covalent radii and 0.7 Å of both atoms' shortest: H–Sr 4.9 per nm² at 2.34–2.45 Å, Sr–Br 11.0 per nm² at 3.24–3.50 Å", "structure": {"cell_A": [[7.085, 0.0, 0.0], [0.0, 11.598, 0.0], [0.0, 0.0, 56.0]], "symbols": "Br Br Sr Sr Br Br Sr Br Br Br Br Sr Sr Br Br Br Br Sr Sr Br Br Sr Br Br Br Br Sr Sr Br Br Br Br Sr Sr Br Br Sr Br Br Br Br Sr Sr Br Br Br Br Sr Sr Br Br Sr Br Br Br Br Sr Sr Br Br H H Sr Sr H H H H Sr Sr H H H H Sr Sr H H H H Sr Sr H H H H Sr Sr H H H H Sr Sr H H H H Sr Sr H H H H Sr Sr H H H H Sr Sr H H H H Sr Sr H H H H Sr Sr H H H H Sr Sr H H H H Sr Sr H H H H Sr Sr H H H H Sr Sr H H H H Sr Sr H H H H Sr Sr H H H H Sr Sr H H", "substrate_atoms": 60, "positions_from_the_learned_potential_A": [[4.48, 1.16, 7.21], [0.74, 10.4, 7.15], [5.27, 3.66, 8.37], [1.83, 8.13, 8.47], [4.65, 8.9, 8.79], [0.86, 2.47, 8.79], [6.13, 11.53, 9.44], [6.99, 5.93, 9.52], [3.39, 5.66, 9.59], [0.66, 9.24, 10.93], [4.36, 2.34, 10.91], [1.67, 3.87, 11.44], [5.24, 7.52, 11.6], [0.68, 1.0, 12.13], [4.4, 10.5, 12.15], [2.64, 6.89, 13.1], [6.33, 4.78, 13.13], [1.76, 9.88, 13.66], [5.32, 1.88, 13.82], [2.64, 3.35, 14.45], [6.33, 8.21, 14.52], [1.0, 5.8, 15.54], [0.0, 0.0, 15.54], [3.54, 0.0, 15.54], [6.33, 3.39, 16.56], [2.64, 8.25, 16.63], [5.32, 9.72, 17.26], [1.76, 1.72, 17.42], [6.33, 6.82, 17.96], [2.64, 4.71, 17.99], [4.45, 1.09, 18.89], [0.76, 10.58, 18.93], [5.32, 4.08, 19.46], [1.76, 7.68, 19.62], [4.45, 9.15, 20.25], [0.76, 2.41, 20.32], [6.08, 0.0, 21.34], [0.0, 5.8, 21.34], [3.54, 5.8, 21.34], [0.76, 9.18, 22.36], [4.45, 2.45, 22.43], [1.76, 3.92, 23.06], [5.32, 7.52, 23.22], [0.76, 1.02, 23.75], [4.45, 10.51, 23.79], [2.65, 6.92, 24.66], [6.43, 4.63, 25.01], [1.75, 9.95, 25.28], [5.31, 1.73, 25.28], [2.77, 3.46, 26.07], [6.3, 8.19, 26.06], [1.17, 6.01, 27.14], [0.09, 0.13, 27.29], [3.66, 0.09, 27.17], [6.22, 2.79, 29.66], [2.29, 8.59, 28.07], [5.25, 9.52, 28.66], [2.06, 2.05, 28.8], [6.39, 6.78, 29.66], [2.91, 4.92, 29.49], [3.49, 4.81, 48.85], [0.64, 4.82, 48.59], [2.13, 2.88, 47.99], [5.55, 4.81, 47.6], [4.36, 2.88, 47.03], [0.03, 2.88, 46.37], [2.59, 4.82, 45.99], [5.34, 4.82, 45.2], [4.03, 2.88, 44.64], [0.52, 4.82, 44.53], [1.77, 2.88, 43.88], [6.08, 2.87, 43.14], [3.55, 4.83, 42.83], [0.76, 4.82, 42.07], [2.04, 2.88, 41.48], [5.59, 4.81, 41.32], [4.31, 2.88, 40.73], [0.01, 2.9, 39.96], [2.53, 4.81, 39.65], [5.32, 4.82, 38.89], [4.04, 2.89, 38.3], [0.5, 4.82, 38.14], [1.78, 2.89, 37.55], [6.08, 2.87, 36.78], [3.55, 4.83, 36.47], [0.76, 4.81, 35.72], [2.07, 2.88, 35.13], [5.6, 4.82, 34.91], [4.35, 2.89, 34.38], [0.04, 2.9, 33.59], [2.58, 4.62, 33.3], [5.34, 4.8, 32.4], [3.99, 2.82, 31.97], [0.6, 4.77, 31.78], [1.74, 2.76, 31.2], [3.12, 0.83, 30.54], [3.49, 8.68, 48.85], [0.64, 8.68, 48.59], [2.13, 6.75, 47.99], [5.55, 8.68, 47.6], [4.36, 6.75, 47.03], [0.03, 6.75, 46.37], [2.59, 8.68, 45.99], [5.34, 8.68, 45.2], [4.03, 6.75, 44.64], [0.52, 8.68, 44.53], [1.77, 6.75, 43.88], [6.08, 6.74, 43.14], [3.55, 8.69, 42.83], [0.76, 8.68, 42.07], [2.04, 6.75, 41.48], [5.59, 8.68, 41.32], [4.31, 6.75, 40.73], [0.01, 6.76, 39.96], [2.53, 8.67, 39.65], [5.32, 8.69, 38.89], [4.04, 6.75, 38.3], [0.5, 8.69, 38.14], [1.78, 6.75, 37.55], [6.08, 6.74, 36.78], [3.55, 8.69, 36.47], [0.76, 8.66, 35.7], [2.05, 6.73, 35.05], [5.55, 8.67, 35.0], [4.31, 6.7, 34.34], [7.02, 6.68, 33.67], [2.72, 8.62, 33.48], [5.46, 8.64, 32.64], [4.09, 6.85, 31.89], [0.62, 8.7, 31.91], [1.81, 6.74, 31.83], [3.99, 8.87, 30.53], [3.49, 0.95, 48.85], [0.64, 0.95, 48.59], [2.13, 10.62, 47.99], [5.55, 0.95, 47.6], [4.36, 10.61, 47.03], [0.03, 10.62, 46.37], [2.59, 0.95, 45.99], [5.34, 0.95, 45.2], [4.03, 10.61, 44.64], [0.52, 0.95, 44.53], [1.77, 10.62, 43.88], [6.08, 10.6, 43.14], [3.55, 0.96, 42.83], [0.76, 0.95, 42.07], [2.04, 10.61, 41.48], [5.59, 0.95, 41.32], [4.31, 10.62, 40.73], [0.01, 10.63, 39.96], [2.53, 0.94, 39.65], [5.32, 0.95, 38.89], [4.04, 10.62, 38.3], [0.5, 0.96, 38.14], [1.78, 10.62, 37.55], [6.08, 10.6, 36.78], [3.55, 0.96, 36.47], [0.76, 0.96, 35.72], [2.02, 10.61, 35.03], [5.58, 0.96, 35.0], [4.3, 10.64, 34.47], [6.9, 10.66, 33.75], [2.6, 1.12, 33.43], [5.38, 1.01, 32.58], [4.16, 10.63, 32.07], [0.58, 0.85, 31.93], [1.84, 10.58, 32.2], [6.38, 10.5, 30.64]], "relaxed_positions_A": [[4.48, 1.16, 7.21], [0.74, 10.4, 7.15], [5.27, 3.66, 8.37], [1.83, 8.13, 8.47], [4.65, 8.9, 8.79], [0.86, 2.47, 8.79], [6.13, 11.53, 9.44], [6.99, 5.93, 9.52], [3.39, 5.66, 9.59], [0.66, 9.24, 10.93], [4.36, 2.34, 10.91], [1.67, 3.87, 11.44], [5.24, 7.52, 11.6], [0.68, 1.0, 12.13], [4.4, 10.5, 12.15], [2.64, 6.89, 13.1], [6.33, 4.78, 13.13], [1.76, 9.88, 13.66], [5.32, 1.88, 13.82], [2.64, 3.35, 14.45], [6.33, 8.21, 14.52], [1.0, 5.8, 15.54], [0.0, 0.0, 15.54], [3.54, 0.0, 15.54], [6.33, 3.39, 16.56], [2.64, 8.25, 16.63], [5.32, 9.72, 17.26], [1.76, 1.72, 17.42], [6.33, 6.82, 17.96], [2.64, 4.71, 17.99], [4.45, 1.09, 18.89], [0.76, 10.58, 18.93], [5.32, 4.08, 19.46], [1.76, 7.68, 19.62], [4.45, 9.15, 20.25], [0.76, 2.41, 20.32], [6.08, 0.0, 21.34], [0.0, 5.8, 21.34], [3.54, 5.8, 21.34], [0.76, 9.18, 22.36], [4.45, 2.45, 22.43], [1.76, 3.92, 23.06], [5.32, 7.52, 23.22], [0.76, 1.02, 23.75], [4.45, 10.51, 23.79], [2.61, 6.88, 24.62], [6.39, 4.66, 24.94], [1.74, 9.93, 25.32], [5.34, 1.77, 25.35], [2.72, 3.43, 26.02], [6.28, 8.2, 26.04], [1.12, 5.97, 27.2], [0.09, 0.12, 27.26], [3.65, 0.08, 27.12], [6.24, 2.86, 29.52], [2.35, 8.55, 27.98], [5.23, 9.55, 28.72], [2.07, 2.03, 28.84], [6.39, 6.81, 29.63], [2.94, 4.9, 29.43], [3.49, 4.79, 48.89], [0.64, 4.8, 48.63], [2.13, 2.86, 48.03], [5.55, 4.79, 47.64], [4.36, 2.86, 47.07], [0.03, 2.86, 46.41], [2.58, 4.8, 46.03], [5.34, 4.79, 45.24], [4.03, 2.86, 44.68], [0.52, 4.8, 44.56], [1.77, 2.86, 43.92], [6.08, 2.85, 43.18], [3.55, 4.81, 42.87], [0.76, 4.8, 42.1], [2.04, 2.86, 41.51], [5.58, 4.79, 41.35], [4.3, 2.86, 40.76], [0.01, 2.88, 40.0], [2.53, 4.79, 39.69], [5.32, 4.8, 38.92], [4.04, 2.87, 38.33], [0.5, 4.8, 38.18], [1.78, 2.87, 37.59], [6.08, 2.85, 36.82], [3.55, 4.81, 36.51], [0.77, 4.79, 35.75], [2.09, 2.88, 35.18], [5.62, 4.8, 34.95], [4.35, 2.89, 34.39], [0.06, 2.91, 33.58], [2.6, 4.63, 33.27], [5.36, 4.8, 32.37], [4.01, 2.82, 32.0], [0.61, 4.77, 31.77], [1.76, 2.72, 31.15], [3.21, 0.8, 30.51], [3.49, 8.66, 48.89], [0.64, 8.66, 48.63], [2.13, 6.73, 48.03], [5.55, 8.66, 47.64], [4.36, 6.73, 47.07], [0.03, 6.73, 46.41], [2.58, 8.66, 46.03], [5.34, 8.66, 45.24], [4.03, 6.73, 44.68], [0.52, 8.66, 44.56], [1.77, 6.73, 43.92], [6.08, 6.72, 43.18], [3.55, 8.67, 42.87], [0.76, 8.66, 42.1], [2.04, 6.73, 41.51], [5.58, 8.66, 41.35], [4.3, 6.73, 40.76], [0.01, 6.74, 40.0], [2.53, 8.65, 39.69], [5.32, 8.66, 38.92], [4.04, 6.73, 38.33], [0.5, 8.67, 38.18], [1.78, 6.73, 37.59], [6.08, 6.72, 36.82], [3.55, 8.67, 36.51], [0.76, 8.64, 35.71], [2.06, 6.71, 35.13], [5.55, 8.65, 35.05], [4.32, 6.68, 34.36], [7.05, 6.64, 33.66], [2.7, 8.58, 33.49], [5.46, 8.63, 32.66], [4.08, 6.84, 31.94], [0.63, 8.69, 31.97], [1.8, 6.74, 31.72], [3.93, 8.89, 30.55], [3.49, 0.92, 48.89], [0.64, 0.93, 48.63], [2.13, 10.6, 48.03], [5.55, 0.93, 47.64], [4.36, 10.59, 47.07], [0.03, 10.59, 46.41], [2.58, 0.93, 46.03], [5.34, 0.93, 45.24], [4.03, 10.59, 44.68], [0.52, 0.93, 44.56], [1.77, 10.6, 43.92], [6.08, 10.58, 43.18], [3.55, 0.94, 42.87], [0.76, 0.93, 42.1], [2.04, 10.59, 41.51], [5.58, 0.93, 41.35], [4.3, 10.6, 40.76], [0.01, 10.61, 40.0], [2.53, 0.92, 39.69], [5.32, 0.93, 38.92], [4.04, 10.6, 38.33], [0.5, 0.94, 38.18], [1.78, 10.6, 37.59], [6.08, 10.58, 36.82], [3.55, 0.94, 36.51], [0.77, 0.95, 35.72], [2.02, 10.59, 35.12], [5.57, 0.95, 35.06], [4.3, 10.62, 34.52], [6.91, 10.64, 33.76], [2.63, 1.1, 33.44], [5.4, 1.02, 32.59], [4.17, 10.63, 32.14], [0.59, 0.84, 32.0], [1.86, 10.58, 32.19], [6.4, 10.51, 30.64]], "largest_force_eV_per_A": 0.06}, "notes_on_the_results": {"warnings": ["The joined cell has rearranged, moving an atom of Br in SrBr₂ by 1.5 Å and an atom of H in SrH₂ by 3.5 Å, and another search could end elsewhere.", "The crystals have begun to react or mix, and the values include that. These atoms have lost at least half of their shortest bonds to their own crystal, and are bonded to the other: 1 Br of SrBr₂ (from Sr to Sr)."]}, "run_times": ["structure search with the learned potential PET-MAD and D3 (168 atoms): 523 s on 16 vCPUs (AMD EPYC).", "r²SCAN+rVV10 potentials and edges of a bulk crystal in our DFT code, 2 runs (12 to 30 atoms): 6 to 19 s each on 16 vCPUs (Intel Xeon).", "HSE06 band edges of a bulk crystal in our DFT code (30 atoms): 23 s on 60 vCPUs (AMD EPYC).", "HSE06 band edges of a bulk crystal in our DFT code (12 atoms): 5 s on 16 vCPUs (AMD EPYC).", "r²SCAN+rVV10 relaxation of a slab in our DFT code, 7 runs (60 to 168 atoms): 64 to 819 s each on 16 vCPUs (AMD EPYC, Intel Xeon).", "r²SCAN+rVV10 single point of a slab in our DFT code, 7 runs (60 to 168 atoms): 33 to 299 s each on 16 vCPUs (AMD EPYC, Intel Xeon)."]}